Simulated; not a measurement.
{"title": "The binding of Ti–O pairs in CuAl₂", "host": {"structure": "the θ phase", "space_group": "I4/mcm (140)", "sites_in_the_supercell": 96, "its_shortest_side_Å": 12.0}, "method": "Plane-wave PAW DFT in VASP 6.6.1, at 0 K and with no zero-point energy, in one periodic supercell of the ideal crystal. The learned potential PET-MAD proposed starts, and r²SCAN relaxed them. PBEsol and RPBE are single points on those structures, scaled to each one's own volume, and might themselves prefer others. All three share r²SCAN's corrections for a denser k-mesh and for elastic images. Relaxations were at a fixed lattice, at 420 eV on a 2×2×2 shifted mesh. The pairs' began shaken, and any symmetry that they nearly ended with was then made exact. The guests' values are from final single points at 500 eV, on a 4×4×4 shifted mesh, with Gaussian smearing of 0.2 eV extrapolated to none. The denser mesh is 6×6×6 shifted, with r²SCAN's density held, so VASP warns of its stress and forces, which aren't used. The ratios of the host's axes are r²SCAN's in our DFT code, another code. The potential relaxed 36 placings of the pair, and r²SCAN 3 of those: the nearest few, and the potential's lowest. So a lower form, or a bound one further apart, can have been missed. Sites are compared without the correction for images, in the limit where the host is rich in Al, and another composition can favour another site. Alone, Ti was first relaxed without spin, and then given a starting moment in the final point. No lone moment over 0.15 μB lasted, and the pairs ran without spin. A run with spin began with a few cycles of PBEsol+U, which aren't meant to converge, so that its moments started full. No value has a U.", "definitions": "A binding energy is the total energy of the two lone guests' cells, less that of the pair's cell and the perfect one, so it's positive where they attract. It's corrected for each cell's elastic energy with its periodic images, by point dipoles in an anisotropic continuum, from r²SCAN's stresses and stiffness in all three methods. Each guest is on the site that r²SCAN found lowest for it alone, of those listed as tried, and may shift in a pair. Only the lowest place of each sort is given, and another, such as a second kind of void, can lie within 0.03 eV. The host lacks only the atoms that the guests replace. No further vacancy, antisite or third guest takes part, and nothing precipitates, though any of those may lie far lower. Spins are collinear, with no spin–orbit coupling. A relaxation volume is that by which the free crystal would swell, and a moment is that in the atom's own sphere. A guest's neighbours are the host's atoms up to 0.35 Å beyond its nearest. A lone guest's offset of under 0.1 Å from its site may only be left from a shaken start.", "lab_check": "Pairs in compounds haven't been checked against measurements.", "known_errors": "The cell's size is probably the largest error. Going from 108 to 256 atoms moved r²SCAN's binding energy of the closest pair by 0.004 eV (2%) for Al–Al in Cu and 0.005 (10%) for Cu–Cu in Al, but by 0.08 (48%) for Ti–O in Al, whose greatest fell by 0.06 (60%). So one of under about 0.1 eV may be the cell's, even where the methods agree. Relaxing at the coarser settings can leave 0.02 eV, which is 20% of a weak binding of 0.1 eV. In five cases, denser meshes moved r²SCAN's by up to 0.024 eV (at most 14% of a case's largest), and the other two methods', with the shared correction, by up to 0.04 (at most 42%). In two, a higher cutoff with harder datasets moved them by up to 0.008 eV (5%). Those tests moved a lone guest's relaxation volume by up to 1.3 Å³ (20%). A harder search with the same potential, from another seed, found no lower pair in 6 of 6 cases. All these tests were in Al or Cu, but for one of the self-consistent mesh in Mo. Halving the smearing moves a binding energy by 0.005 eV on average (5% of a weak one), and by up to 0.025. No second code has repeated these values.", "host's_volume_per_atom_Å³": {"r²SCAN": 14.35, "PBEsol": 14.46, "RPBE": 15.27}, "lone_guests_in_r²SCAN": {"Ti": {"site": "in place of Al", "other_sites_tried_eV_above_it": {"in place of Cu": 1.25}, "neighbours_Å": "4 Cu at 2.67, 1 Al at 2.69, 2 Al at 2.90, 4 Al at 2.97", "off_its_site_Å": 0.18, "Bader_charge": 1.12, "moment_μB": 0.14, "relaxation_volume_Å³": 0.8, "principal_elastic_dipoles_eV": [-2.2, 1.4, 2.4]}, "O": {"site": "between the sites", "other_sites_tried_eV_above_it": {"off-centre in a vacancy of Al": 1.06, "between the sites, 2.9 Å from a vacancy of Cu": 0.55}, "neighbours_Å": "4 Al at 1.92", "Bader_charge": -1.82, "relaxation_volume_Å³": 5.4, "principal_elastic_dipoles_eV": [0.9, 5.5, 5.5]}}, "pairs": [{"distance_Å": 2.05, "binding_energy_eV": {"r²SCAN": -0.043, "PBEsol": 0.03, "RPBE": 0.032}, "of_which_the_corrections_eV": {"for_images": -0.003, "to_the_densest_mesh": 0.053}, "r²SCAN": {"shared_neighbours": 0, "change_in_relaxation_volume_Å³": 1.1, "host's_largest_move_Å": 0.24, "Ti": {"neighbours_Å": "2 Cu at 2.60, 2 Cu at 2.64, 1 Al at 2.81, 1 Al at 2.86", "off_its_site_Å": 0.11, "Bader_charge": 1.35}, "O": {"neighbours_Å": "2 Al at 1.87, 1 Al at 1.92", "Bader_charge": -1.74}}}, {"distance_Å": 3.68, "binding_energy_eV": {"r²SCAN": 0.09, "PBEsol": 0.044, "RPBE": 0.092}, "of_which_the_corrections_eV": {"for_images": -0.005, "to_the_densest_mesh": 0.017}, "r²SCAN": {"shared_neighbours": 1, "change_in_relaxation_volume_Å³": 1.3, "host's_largest_move_Å": 0.58, "Ti": {"neighbours_Å": "1 Al at 2.66, 2 Cu at 2.79, 2 Cu at 2.85, 2 Al at 2.86, 1 Al at 2.87, 2 Al at 2.88", "off_its_site_Å": 0.61, "Bader_charge": 1.09}, "O": {"neighbours_Å": "3 Al at 1.91, 1 Al at 1.92", "Bader_charge": -1.83}}}, {"distance_Å": 3.96, "binding_energy_eV": {"r²SCAN": -0.191, "PBEsol": -0.153, "RPBE": -0.155}, "of_which_the_corrections_eV": {"for_images": -0.005, "to_the_densest_mesh": 0.04}, "r²SCAN": {"shared_neighbours": 0, "change_in_relaxation_volume_Å³": -0.1, "host's_largest_move_Å": 0.23, "Ti": {"neighbours_Å": "2 Cu at 2.63, 2 Cu at 2.66, 1 Al at 2.69, 1 Al at 2.82, 2 Al at 2.92, 1 Al at 2.93", "off_its_site_Å": 0.14, "Bader_charge": 1.09}, "O": {"neighbours_Å": "2 Al at 1.89, 2 Al at 1.93", "Bader_charge": -1.84}}}], "greatest_binding_energy_of_these_eV": {"r²SCAN": 0.09, "PBEsol": 0.044, "RPBE": 0.092}, "the_methods'_agreement": {"the_closest_form": "repels in r²SCAN; attracts in PBEsol and RPBE", "each_method's_lowest_form": "attracts in r²SCAN, PBEsol and RPBE", "methods_that_prefer_another_form_than_r²SCAN's_by_over_0.02_eV": "none"}, "pairing_constant": {"about": "The number of pairs over the product of the lone guests' numbers, all three counted per host atom, in a dilute solution at equilibrium. It's summed over the listed forms that bind, each by its number of orientations, and has no vibrational or magnetic entropy, so it's good only to an order of magnitude at best. It's less sure where a lone guest rattles on its site, as F does in Cu, whose 24 orientations could as well count as one. The guests may not move fast enough to reach it.", "log10_at_100_°C": {"r²SCAN": 2.0, "PBEsol": 1.6, "RPBE": 2.1}, "log10_at_400_°C": {"r²SCAN": 1.5, "PBEsol": 1.4, "RPBE": 1.6}}, "atoms_near_r²SCAN's_lowest_pair_Å": "Ti 0.00 0.00 0.00; O 2.46 2.46 1.22; Al 3.55 3.55 2.35; Al 3.53 1.37 0.07; Al 1.37 3.53 0.07; Al 1.29 1.29 2.21; Al -1.88 -1.88 0.01; Cu -0.52 2.48 -1.17; Cu 2.48 -0.52 -1.17; Cu -0.62 2.50 1.21; Cu 2.50 -0.62 1.21; Al 0.45 -1.45 -2.43; Al -1.45 0.45 -2.43; Al -1.48 0.45 2.44; Al 0.45 -1.48 2.44; Al -2.59 1.55 0.00; Al 1.55 -2.59 0.00; Al 1.46 1.46 -2.29; Cu 5.54 2.48 1.21; Cu 2.48 5.54 1.21; Al 4.61 0.35 2.44; Al 0.35 4.61 2.44; Al 4.60 4.60 -0.02", "doubts": ["Some of these results are doubtful; see the notes after them."], "notes_on_the_results": {"doubts": ["r²SCAN's binding energy is still -0.19 eV in the farthest form, so further shells, and the guests' periodic images, may matter too.", "At 2.05 Å, the correction to the densest mesh is over half the size of r²SCAN's binding energy, and a denser one could change it again. The methods share that correction, so their agreement doesn't test it."]}, "run_times": ["a reference's energy against its size, by r²SCAN in VASP, 3 runs (4 to 6 atoms): 88 to 1,612 s each on 32 vCPUs (AMD EPYC).", "a reference's energy against its size, by PBEsol in VASP (6 atoms): 805 s on 32 vCPUs (AMD EPYC).", "a reference's energy against its size, by RPBE in VASP (6 atoms): 822 s on 32 vCPUs (AMD EPYC).", "a relaxation by r²SCAN at the quick settings, in VASP, 14 runs (96 to 97 atoms): 474 to 8,169 s each on 32 vCPUs (AMD EPYC, Intel Xeon).", "the strained host, for its stiffness, by r²SCAN in VASP, 6 runs (6 atoms): 891 to 1,284 s each on 32 vCPUs (AMD EPYC).", "tests of the perfect cell for a distortion and a moment, by r²SCAN in VASP (96 atoms): 3,405 s on 32 vCPUs (Intel Xeon).", "a single point by r²SCAN at the final settings, and on a denser mesh with its density held, in VASP, 10 runs (96 to 97 atoms): 1,790 to 17,360 s each on 32 vCPUs (AMD EPYC, Intel Xeon).", "a search with the learned potential PET-MAD, 9 runs: 33 to 133 s each on 8 vCPUs (AMD EPYC, Intel Xeon).", "a single point by PBEsol at the final settings, in VASP, 6 runs (96 to 97 atoms): 481 to 3,941 s each on 32 vCPUs (AMD EPYC, Intel Xeon).", "a single point by RPBE at the final settings, in VASP, 6 runs (96 to 97 atoms): 646 to 4,062 s each on 32 vCPUs (AMD EPYC, Intel Xeon)."]}